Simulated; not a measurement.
{"formula": "HfPd2Au4", "space_group": "C2/m", "property": "orbital make-up of the electronic states", "method": {"name": "r²SCAN, with Löwdin's projections of the states", "program": "our DFT code", "known_error": "In our tests on 61 crystals, our DFT code and VASP agreed within 0.05 eV on a centre and 1 point on a share nine times in ten, but another choice of orbitals often changes a share by 10 to 60% of itself, and typically moves a centre by 0.1 eV, or by 0.3 for an early metal's d and 0.7 for a metal's p."}, "notes": ["Our DFT code projects the states on free atoms' orbitals, made orthogonal by Löwdin's method, and our own script averages over energy, so counts and shares are approximate.", "A shell's centre is the mean energy of the middle 80% of its filled states, over all its element's atoms, and its marks are the means around their 10% and 90% points. Its count includes its share of the bonds, so a formally empty shell has one too.", "Energies are from the Fermi level, and states are counted down to −12 eV, or −17 for Hf 5d. A shell may have gaps between its marks, so its centre is a mean and needn't be a level. Weight in a distant band can pull a mark far out, and the centre too.", "Densities of states are of both spins, and are converged to about 5%, except beside narrow peaks and in dips. Those at the Fermi level are averaged over about 0.1 eV, so beside a steep edge they take in its tail.", "The rest of the states lies in shells that aren't named, such as most elements' outer s, or in no orbital, as between the atoms. Most metals' empty p shells aren't projected on, so their neighbours' counts and shares take in part of that weight.", "These states are calculated without spin–orbit coupling, which would split Au 5d and Hf 5d."], "values": {"filled_shells": {"Hf 5d": {"electrons_per_atom": 2.9, "centre_eV": -3.28, "lower_mark_eV": -6.4, "upper_mark_eV": -0.4}, "Pd 4d": {"electrons_per_atom": 9.4, "centre_eV": -2.7, "lower_mark_eV": -5.2, "upper_mark_eV": -1.4}, "Au 5d": {"electrons_per_atom": 9.7, "centre_eV": -4.61, "lower_mark_eV": -6.3, "upper_mark_eV": -2.3}}, "states_at_the_fermi_level_per_eV_per_atom": 0.38, "mean_states_per_eV_per_atom_in_ranges_from_the_fermi_level": {"−1.5 to 0 eV": 0.55, "−0.3 to 0 eV": 0.43, "0 to 0.3 eV": 0.32, "0 to 1.5 eV": 0.28}, "shares_at_the_fermi_level_percent": {"Hf 5d": 30, "Pd 4d": 18, "Au 5d": 14, "the rest": 38}, "states_at_the_fermi_level_per_eV_per_atom_of_its_element": {"Hf 5d": 0.8, "Pd 4d": 0.25, "Au 5d": 0.09}}, "structure": {"cell": {"a": 9.341, "b": 3.962, "c": 6.48, "beta": 97.59}, "sites": [["Hf", "2a", 0, 0, 0], ["Pd", "4i", 0.4351, 0, 0.2823], ["Au", "4i", 0.1433, 0, 0.4249], ["Au", "4i", 0.285, 0, 0.8605]], "relaxed_in": "r²SCAN", "starting_structure": "a guess, made by putting other elements into another crystal's structure, and relaxing or resizing it with learned potentials"}, "ground_state": {"method": "r²SCAN", "program": "our DFT code", "energy_above_hull_meV_per_atom": 7, "magnetic_order": "none"}, "notes_on_the_results": {"notes": ["Within 1.5 eV of the Fermi level the density of states, per eV and atom and averaged over about 0.1 eV, is highest (0.97) at the lower end of that range. Within 1.5 eV of the Fermi level it is lowest (0.20) at +0.60 eV."]}, "run_times": {"this_property": ["Our DFT code, r²SCAN single point with density of states (7 atoms, 600 k-points, 3,240-point k-mesh for the density of states): 37 s on 16 vCPUs (AMD EPYC)."]}}